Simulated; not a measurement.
{"formula": "Pd13Al5", "space_group": "C2/m", "property": "plasma frequency and Fermi velocity", "method": {"name": "r²SCAN", "program": "The DFT code and BoltzTraP2 26.3.1", "known_error": "In our tests on 28 metals, its plasma frequencies missed the measured ones by 13% in the median and were mostly too high, most of all in the magnets Fe and FeSn, at 1.7 and 2.6 times the measured."}, "notes": ["BoltzTraP2 interpolated the bands from 4730 irreducible k-points. The sums over the Fermi surface are at 300 K, without spin–orbit coupling. The plasma frequency is Drude's, unscreened. All electrons are taken to have one mean free path λ, which isn't calculated. Correlations that make electrons heavier are left out."], "values": {"plasma_frequency_eV": 3.92, "rms_fermi_velocity_1e5_m_per_s": 6.08, "resistivity_times_mean_free_path_1e-16_ohm_m2": 20.4, "lowest_plasma_frequency_eV": 3.43, "highest_plasma_frequency_eV": 4.28, "resistivity_times_mean_free_path_along_best_axis_1e-16_ohm_m2": 17.8, "resistivity_times_mean_free_path_along_worst_axis_1e-16_ohm_m2": 25.3}, "structure": {"cell": {"a": 24.3, "b": 4.03, "c": 5.435, "beta": 102.12}, "sites": [["Pd", "2a", 0, 0, 0], ["Pd", "4i", 0.113, 0, 0.6212], ["Pd", "4i", 0.2131, 0, 0.092], ["Pd", "4i", 0.2242, 0, 0.6089], ["Pd", "4i", 0.3402, 0, 0.6762], ["Pd", "4i", 0.4304, 0, 0.13], ["Pd", "4i", 0.4545, 0, 0.653], ["Al", "2c", 0, 0, 0.5], ["Al", "4i", 0.1062, 0, 0.1372], ["Al", "4i", 0.3242, 0, 0.1863]], "relaxed_in": "r²SCAN", "starting_structure": "a guess, made by putting other elements into another crystal's structure, and relaxing or resizing it with learned potentials"}, "ground_state": {"method": "r²SCAN", "program": "dft", "energy_above_hull_meV_per_atom": 0, "magnetic_order": "none"}, "notes_on_the_results": {"notes": ["The plasma frequency is 4.28 eV along b, 4.00 at 3° from the normal to the ab plane and 3.43 at 3° from a, with a root mean square of 3.92. On their own k-mesh, these sums have 0.23 states per eV and atom at the Fermi level.", "The resistivity times λ is 17.8 × 10⁻¹⁶ Ω m² along b, 19.5 at 3° from the normal to the ab plane and 25.3 at 3° from a, with a harmonic mean of 20.4."]}, "run_times": {"this_property": ["r²SCAN single point with band energies, 18 runs (18 atoms, 200 k-points): from 17 s (bands at 85 k-points) to 76 s (bands at 642 k-points) on 16 vCPUs (AMD EPYC), summing to 14 min.", "BoltzTraP2, band interpolation and Boltzmann transport, 4 runs (18 atoms): from 5 s (8 bands, 85 irreducible k-points) to 25 s (9 bands, 1,926 irreducible k-points) on 4 vCPUs (AMD EPYC), summing to 43 s.", "BoltzTraP2, band interpolation and Boltzmann transport (18 atoms, 9 bands, 4,730 irreducible k-points): 51 s on 32 vCPUs (AMD EPYC).", "Together these used 4.3 vCPU-hours."]}}